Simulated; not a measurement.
{"material": "P-3m1 HfS₂(0001) on Fm-3m Li₂S(111)", "family": "junctions of semiconductors and insulators", "design": {"substrate": "Li2S", "film": "HfS2", "fit": 1}, "method": "One abrupt interface between two stoichiometric slabs in vacuum, at 0 K, with the film strained to the substrate. Indices are on the axes of each space group's standard setting. Each crystal was relaxed beforehand in r²SCAN+rVV10 in VASP. The learned potential PET-MAD ranked its faces and endings, and with D3 chose the arrangement, and but for magnetic metals and some other magnets set the film's thinning and inner displacements and each slab's far face, which DFT holds as they are. r²SCAN+rVV10 in our DFT code (PAW, 480 eV, dipole correction) relaxed up to 6 Å on each side of the interface, and the same atoms of each slab alone, for up to three pairs of endings. The values are those of the pair with the highest work of separation less the cost of its two cuts, which is the potential's less what the bare slabs gain in DFT. Band edges are those of the unstrained bulk crystals in HSE06, plus any spin–orbit shift from r²SCAN in VASP, lined up by the atoms' potentials in each slab's middle, and followed to the interface along any field there.", "check_against_measurements": {"summary": "The valence offsets were compared with published measurements on 103 pairs, whatever face was measured, and the conduction offsets on 40, many of them derived from measured gaps. They were 0.91 and 0.93 eV off (root mean square). Half of the valence offsets were within 0.38 eV, but 19 missed by over 1 eV, and the worst by 3.9 eV. Sorted afterwards, those with a face that is said to be made neutral by a partly filled plane, or with a warning of a field, did no better than predicting no change, and those with a gap of over 6 eV were about 1.2 eV off. The work and the dipole are unchecked. About a fifth of the library was added after this comparison: most of its magnets, ordered alloys and semimetals, every crystal of over 24 atoms, and those with Pr, Nd or a noble gas.", "properties": {"valence offset": {"bar": "missed, with a mean error in a change of 0.92 eV, against a bar of 0.35 and 1.76 for predicting no change", "least_change_taken_as_resolved": "0.95 eV"}, "conduction offset": {"bar": "missed, with a mean error in a change of 0.70 eV, against a bar of 0.35 and 1.42 for predicting no change", "least_change_taken_as_resolved": "0.95 eV"}}}, "known_limit": "Our DFT code often warns that a k-mesh, which is shifted off Γ, lacks the crystal's symmetry. For 107 bulk crystals with that warning, the HSE06 gaps were within 0.1 eV of VASP's. Its effect on the slabs is untested.", "warnings": ["Nothing tests how far the two crystals would react in time, or whether this interface could be grown. Other faces, endings or oxygen contents can give very different values."], "caution": "Some of these results are doubtful; see the notes after them.", "substrate": {"formula": "Li2S", "space_group": "Fm-3m", "lattice_lengths_A": [5.66, 5.66, 5.66], "face": "(111)", "cells_in_the_ending": 1, "outer_planes_before_relaxing": "Li, S at 0.8 Å, Li at 1.6 Å", "on_the_relaxed_bare_face": "each element's outermost atom lies at a depth of 0.0 Å for Li and 0.7 Å for S", "hse06_gap_eV": 4.32, "r2scan_rvv10_gap_without_spin_orbit_coupling_eV": 3.8, "spin_orbit_coupling_included": false, "bare_ionisation_energy_eV": 5.17, "bare_electron_affinity_eV": 0.85}, "film": {"formula": "HfS2", "space_group": "P-3m1", "lattice_lengths_A": [3.63, 3.63, 5.885], "face": "(0001)", "cells_in_the_ending": 1, "outer_planes_before_relaxing": "S, Hf at 1.4 Å, S at 2.9 Å", "on_the_relaxed_bare_face": "each element's outermost atom lies at a depth of 0.0 Å for S and 1.5 Å for Hf", "note": "The lattice lengths are the unstrained crystal's, and the bare levels the strained film's.", "hse06_gap_eV": 1.85, "r2scan_rvv10_gap_without_spin_orbit_coupling_eV": 1.33, "spin_orbit_coupling_included": true, "bare_ionisation_energy_eV": 6.62, "bare_electron_affinity_eV": 4.77}, "fit": "4 cells of HfS₂(0001) on 3 of Li₂S(111), with [2-1-10] along [1-21], in 41.6 Å² and 102 atoms; the film is strained by −4.5% and −4.5% in the plane and +4.3% along its normal", "values": {"valence_offset_eV": -0.59, "conduction_offset_eV": -3.07, "work_of_separation_J_per_m2": 0.31, "shortest_distance_across_A": 2.76, "interface_dipole_eV": 0.85, "alignment": "staggered (type II), with the lower conduction edge in HfS₂ and the higher valence edge in Li₂S"}, "standard_errors": {}, "definitions": {"valence_offset_eV": "The film's valence edge less the substrate's.", "conduction_offset_eV": "The film's conduction edge less the substrate's.", "work_of_separation_J_per_m2": "The energy to part the interface into two relaxed slabs, with the film still strained.", "shortest_distance_across_A": "The shortest distance between an atom of the substrate and one of the film.", "interface_dipole_eV": "How far joining raises the film's levels against the substrate's, from where a common vacuum level puts them."}, "search": ["the learned potential PET-MAD, with D3's dispersion, relaxed 32 placings, and has a work of separation of 0.61 J/m² for this one", "Li₂S ends, before relaxing and in one cell of its face, in Li, S at 0.8 Å, Li at 1.6 Å", "HfS₂ ends, before relaxing and in one cell of its face, in S, Hf at 1.4 Å, S at 2.9 Å"], "other_endings": [], "bonding": "shortest distance across 2.76 Å (S–Li, the film's atom first); contacts within 1.17 times their covalent radii and 0.7 Å of both atoms' shortest: none", "structure": {"cell_A": [[0.0, 6.932, 0.0], [-6.003, -3.466, 0.0], [0.0, 0.0, 56.0]], "symbols": "Li S Li Li S Li Li S Li Li S Li Li S Li Li S Li Li S Li Li S Li Li S Li Li S Li Li S Li Li S Li Li S Li Li S Li Li S Li Li S Li Li S Li Li S Li S Hf S S Hf S S Hf S S Hf S S Hf S S Hf S S Hf S S Hf S S Hf S S Hf S S Hf S S Hf S S Hf S S Hf S S Hf S S Hf S", "substrate_atoms": 54, "positions_from_the_learned_potential_A": [[-6.0, 3.47, 7.27], [-2.0, 1.16, 7.93], [-4.0, 2.31, 8.77], [-2.0, 1.15, 10.39], [-4.0, 2.31, 11.21], [-0.0, 0.0, 12.01], [-4.0, 2.31, 13.65], [-0.0, 0.0, 14.46], [-2.0, 1.16, 15.28], [-0.0, 0.0, 16.92], [-2.0, 1.16, 17.73], [-4.0, 2.31, 18.55], [-2.0, 1.16, 20.18], [-4.0, 2.31, 20.96], [-6.0, 3.46, 21.82], [-4.0, 2.31, 23.47], [-4.0, -0.01, 24.21], [-2.0, 1.16, 25.08], [-2.0, 3.47, 7.27], [-4.0, 4.62, 7.93], [-6.0, -1.15, 8.77], [-4.0, 4.62, 10.39], [-6.0, -1.16, 11.21], [-2.0, 3.47, 12.01], [-6.0, -1.16, 13.65], [-2.0, 3.47, 14.46], [-4.0, -2.31, 15.28], [-2.0, 3.47, 16.92], [-4.0, 4.62, 17.73], [-6.0, -1.16, 18.55], [-4.0, 4.62, 20.18], [-0.0, 2.31, 20.96], [-2.0, 3.46, 21.82], [-0.0, 2.3, 23.46], [-0.01, 6.92, 24.21], [-4.01, 4.61, 25.09], [-4.0, 0.0, 7.27], [-6.0, 1.16, 7.93], [-2.0, -1.15, 8.77], [-6.0, 1.15, 10.39], [-2.0, 5.78, 11.21], [-4.0, 0.0, 12.01], [-2.0, -1.16, 13.65], [-4.0, -0.0, 14.46], [-0.0, 4.62, 15.28], [-4.0, -0.0, 16.92], [-6.0, 1.16, 17.73], [-2.0, -1.16, 18.55], [-6.0, 1.16, 20.18], [-2.0, 5.77, 20.96], [-4.0, 0.0, 21.82], [-2.0, 5.77, 23.47], [-2.0, 3.47, 24.21], [-6.0, 1.14, 25.09], [-1.01, 3.96, 48.73], [-3.01, 3.96, 47.22], [-2.01, 5.7, 45.71], [-1.02, 3.95, 42.68], [-3.01, 3.95, 41.16], [-2.01, 5.69, 39.65], [-1.02, 3.95, 36.54], [-3.01, 3.95, 35.02], [-2.01, 5.69, 33.51], [-1.01, 3.96, 30.52], [-3.0, 3.96, 29.02], [-2.01, 5.69, 27.47], [-1.01, 0.49, 48.73], [-3.01, 0.49, 47.22], [-2.01, 2.23, 45.71], [-1.02, 0.49, 42.68], [-3.01, 0.49, 41.16], [-2.01, 2.22, 39.65], [-1.02, 0.49, 36.54], [-3.01, 0.49, 35.02], [-2.01, 2.22, 33.51], [-1.01, 0.49, 30.52], [-3.01, 0.48, 29.02], [-2.01, 2.22, 27.5], [-4.02, 2.23, 48.73], [-0.01, 5.69, 47.22], [-5.01, 3.96, 45.71], [-4.02, 2.22, 42.68], [-0.01, 5.69, 41.16], [-5.01, 3.95, 39.65], [-4.02, 2.22, 36.54], [-0.01, 5.69, 35.02], [-5.01, 3.95, 33.51], [-4.02, 2.23, 30.51], [-0.01, 5.7, 29.02], [-5.01, 3.96, 27.5], [-4.02, -1.24, 48.73], [-0.01, 2.22, 47.22], [-5.01, 0.5, 45.71], [-4.02, -1.24, 42.68], [-0.01, 2.22, 41.16], [-5.01, 0.49, 39.65], [-4.02, -1.24, 36.54], [-0.01, 2.22, 35.02], [-5.01, 0.49, 33.51], [-4.01, -1.24, 30.52], [-0.01, 2.22, 29.03], [-5.02, 0.5, 27.5]], "relaxed_positions_A": [[-6.0, 3.47, 7.27], [-2.0, 1.16, 7.93], [-4.0, 2.31, 8.77], [-2.0, 1.15, 10.39], [-4.0, 2.31, 11.21], [0.0, 0.0, 12.01], [-4.0, 2.31, 13.65], [0.0, 0.0, 14.46], [-2.0, 1.16, 15.28], [0.0, 0.0, 16.92], [-2.0, 1.16, 17.73], [-4.0, 2.31, 18.55], [-2.0, 1.16, 20.18], [-4.0, 2.31, 20.99], [-6.0, 3.46, 21.82], [-4.0, 2.31, 23.45], [-4.0, -0.01, 24.27], [-2.0, 1.16, 25.04], [-2.0, 3.47, 7.27], [-4.0, 4.62, 7.93], [-6.0, -1.15, 8.77], [-4.0, 4.62, 10.39], [-6.0, -1.16, 11.21], [-2.0, 3.47, 12.01], [-6.0, -1.16, 13.65], [-2.0, 3.47, 14.46], [-4.0, -2.31, 15.28], [-2.0, 3.47, 16.92], [-4.0, 4.62, 17.73], [-6.0, -1.16, 18.55], [-4.0, 4.62, 20.18], [-0.0, 2.31, 20.99], [-2.0, 3.47, 21.82], [0.0, 2.31, 23.44], [-0.01, 6.93, 24.27], [-4.0, 4.62, 25.04], [-4.0, 0.0, 7.27], [-6.0, 1.16, 7.93], [-2.0, -1.15, 8.77], [-6.0, 1.15, 10.39], [-2.0, 5.78, 11.21], [-4.0, 0.0, 12.01], [-2.0, -1.16, 13.65], [-4.0, 0.0, 14.46], [0.0, 4.62, 15.28], [-4.0, 0.0, 16.92], [-6.0, 1.16, 17.73], [-2.0, -1.16, 18.55], [-6.0, 1.16, 20.18], [-2.0, 5.78, 20.99], [-4.0, -0.0, 21.82], [-2.0, 5.77, 23.44], [-2.0, 3.47, 24.27], [-6.0, 1.15, 25.04], [-1.01, 3.97, 48.77], [-3.01, 3.97, 47.26], [-2.01, 5.7, 45.76], [-1.01, 3.96, 42.72], [-3.01, 3.96, 41.21], [-2.01, 5.7, 39.69], [-1.01, 3.96, 36.58], [-3.01, 3.96, 35.07], [-2.01, 5.7, 33.56], [-1.01, 3.96, 30.6], [-3.01, 3.96, 29.09], [-2.01, 5.69, 27.57], [-1.01, 0.5, 48.77], [-3.01, 0.5, 47.26], [-2.01, 2.24, 45.76], [-1.01, 0.5, 42.72], [-3.01, 0.5, 41.21], [-2.01, 2.23, 39.69], [-1.01, 0.5, 36.58], [-3.01, 0.5, 35.07], [-2.01, 2.23, 33.56], [-1.01, 0.49, 30.6], [-3.01, 0.49, 29.09], [-2.01, 2.23, 27.58], [-4.01, 2.24, 48.77], [-0.01, 5.7, 47.26], [-5.01, 3.97, 45.76], [-4.01, 2.23, 42.72], [-0.01, 5.7, 41.21], [-5.01, 3.96, 39.69], [-4.01, 2.23, 36.58], [-0.01, 5.7, 35.07], [-5.01, 3.96, 33.56], [-4.01, 2.23, 30.59], [-0.01, 5.69, 29.09], [-5.01, 3.96, 27.58], [-4.01, -1.23, 48.77], [-0.01, 2.23, 47.26], [-5.01, 0.51, 45.76], [-4.01, -1.24, 42.72], [-0.01, 2.23, 41.21], [-5.01, 0.5, 39.69], [-4.01, -1.24, 36.58], [-0.01, 2.23, 35.07], [-5.01, 0.5, 33.56], [-4.01, -1.24, 30.6], [-0.01, 2.23, 29.09], [-5.01, 0.49, 27.58]], "largest_force_eV_per_A": 0.024}, "notes_on_the_results": {"warnings": ["In the slab of HfS₂, the elements' potentials have shifted from the bulk's by amounts that differ by 0.46 eV, and their mean places its edges.", "The joined cell has next to no gap in r²SCAN, so the offsets depend on how the states there are filled."]}, "run_times": ["structure search with the learned potential PET-MAD and D3 (102 atoms): 123 s on 16 vCPUs (AMD EPYC).", "r²SCAN+rVV10 potentials and edges of a bulk crystal in our DFT code, 2 runs (3 atoms): 5 to 6 s each on 16 vCPUs (AMD EPYC).", "HSE06 band edges of a bulk crystal in our DFT code, 2 runs (3 atoms): 5 to 8 s each on 16 vCPUs (AMD EPYC).", "r²SCAN+rVV10 relaxation of a slab in our DFT code, 3 runs (48 to 102 atoms): 57 to 524 s each on 16 vCPUs (Intel Xeon).", "r²SCAN+rVV10 single point of a slab in our DFT code, 3 runs (48 to 102 atoms): 25 to 218 s each on 16 vCPUs (Intel Xeon)."]}